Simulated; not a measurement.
{"property": "nucleation of a metal on a surface: a small cluster, flat against heaped", "metal": "Pd", "atoms": 4, "substrate": "Cu(111)", "series": ["Pd clusters on Cu(111), by the number of atoms", "Clusters of 4 atoms on Cu(111), by the metal", "Clusters of 4 Pd atoms, by the substrate"], "slab": "The slab was cut from the bulk crystal, and its lowest 32 atoms are held. Its cell has 64 atoms.", "method": "Plane-wave PAW DFT, with a dipole correction, a 3×3 k-mesh and 0.15 eV of Gaussian smearing, from which the energies are extrapolated to none. r²SCAN+rVV10 (cutoff 450 eV) chose the structures. RPBE (420 eV) and PBEsol (420 eV) relaxed those again wherever they give a value, with no wider search. Each of these has its own lattice constant. In the DFT code each final energy had a search for lower electronic states with collinear spins, which doesn't try every magnetic order. There is no spin–orbit, zero-point or thermal term, and no vibrations were calculated. The free atom is in each method's lowest state, which needn't be the real atom's.", "search": "The learned potentials PET-MAD-S v1.6.0 and PET-OMat-S v1.0.0 (with D3) relaxed 200 random, grown and altered starts, and any that split or came within 4.3 Å of its periodic image was dropped. r²SCAN+rVV10 at 450 eV on a 2×2 k-mesh shifted off Γ began to relax 15 of their low structures, and went on with 8, of which 4 had the full settings. A potential also chose some of the relaxations' steps, but every structure here ends on DFT's own forces (at most 0.06 eV/Å, or 0.08 in the other relaxed methods).", "definitions": "A cluster is heaped if an atom sits on top of others, or stands over 1.2 Å above one and clearly further from the slab, so an upright one counts. Any other is called flat, and can be tilted, puckered or even three-dimensional. Either may be a saddle. One under which a bond of the slab has parted counts apart, as reacted. Reactions, alloying and defects weren't searched for. But for their difference, the energies are of the lower of flat and heaped, and a positive binding is a gain.", "known_errors": "This method missed our own marks against measurements. In r²SCAN+rVV10, dimers' binding on metals had a median error of 47% (0.09 eV; always guessing the measured median gives 34%), too strong in 6 of 14, with the right sign in 10 of 11 changes over 0.1 eV. Lone atoms' binding, nearly all on metals, had a median error of 26% (0.53 eV; always guessing the measured median gives 15%), too strong in 21 of 26, with the right sign in 48 of 62 changes over 0.1 eV. Whether the flat cluster of six is the lower gave the observed wetting in 50 of 59 pairs, and wrongly said 'wets' in 9 and 'does not wet' in 0, while guessing that metals alone are wetted gets 50. No nitride, silica or passivated face was among these. A search of twice the effort from another seed, on 25 random pairs of this sort, ended over 0.1 eV lower for 8 of 129 structures and as much higher for 1 (by at most 1.2 eV, or 11% of that one's binding against free atoms). It found 6 forms that the first hadn't, and missed 3. With a denser mesh (and a metal one layer thicker) or a wider sheet, the binding per atom of 12 clusters of four against free atoms moved by at most 0.09 eV (2%). Heaped less flat moved by at most 0.11 eV (10% of its mean size), but for one case whose new search missed the lowest heap, by 2.0 eV.", "doubts": ["Bulk Pd is magnetic in r²SCAN+rVV10 and RPBE, which the real metal isn't.", "Some of these results are doubtful; see the notes after them."], "energies_eV": {"heaped less flat, for the whole cluster (positive if flat is lower)": {"r²SCAN+rVV10": 1.54, "RPBE": 1.1, "PBEsol": 1.4}, "binding per atom, against lone adatoms": {"r²SCAN+rVV10": 0.38, "RPBE": 0.26, "PBEsol": 0.41}, "binding of the last atom, against a lone adatom": {"r²SCAN+rVV10": 0.61, "RPBE": 0.41, "PBEsol": 0.65}, "energy per atom over the bulk metal": {"r²SCAN+rVV10": 0.51, "RPBE": 0.31, "PBEsol": 0.56}, "binding per atom, against free atoms": {"r²SCAN+rVV10": 3.93, "RPBE": 2.78, "PBEsol": 3.88}, "binding against two clusters, of 2 and 2 atoms": {"r²SCAN+rVV10": 0.79, "RPBE": 0.54, "PBEsol": 0.84}}, "agreement_on_the_sign": {"heaped less flat, for the whole cluster (positive if flat is lower)": "all 3 methods agree", "binding per atom, against lone adatoms": "all 3 methods agree"}, "structures_in_r²SCAN+rVV10": {"surface_cell_ang": [[10.07, 0.0], [5.04, 8.72]], "flat": {"shape": "planar", "raised_atoms": 0, "distances_between_neighbours_ang": [2.71, 2.71, 2.72, 2.72, 2.78], "each_atom's_nearest_in_the_slab_ang": ["Cu 2.46, Cu 2.46, Cu 2.59", "Cu 2.46, Cu 2.54, Cu 2.55", "Cu 2.46, Cu 2.54, Cu 2.55", "Cu 2.45, Cu 2.50, Cu 2.50"], "heights_over_the_clean_slab's_highest_atom_but_H_ang": [2.01, 2.01, 2.01, 1.97], "largest_move_of_a_slab_atom_but_H_ang": 0.09, "bader_charge_e": -0.67, "atoms'_Hirshfeld_moments_muB": [0.0, 0.0, 0.0, 0.0], "moment_of_the_cell_muB": 0.0, "work_function_eV": 4.58, "binding_within_the_cluster_lifted_off_and_frozen_eV": 6.01, "binding_of_that_frozen_cluster_to_the_slab_eV": 9.69, "distance_to_its_periodic_image_ang": 6.5, "atoms_from_its_middle_ang": ["Pd -2.02 1.17 0.00", "Pd -0.69 -1.20 0.01", "Pd 0.70 1.20 0.01", "Pd 2.02 -1.16 -0.03"], "nearest_slab_atoms_ang": ["Cu 3.25 -1.87 -2.03", "Cu -3.14 0.29 -2.00", "Cu -1.82 2.57 -2.00", "Cu 0.70 2.57 -2.03", "Cu -1.88 -1.89 -2.03", "Cu 1.97 0.36 -2.01", "Cu 0.68 -1.89 -2.01", "Cu -0.60 0.35 -2.00", "Cu -4.33 2.50 -1.92"]}, "heaped": {"shape": "three-dimensional", "raised_atoms": 1, "distances_between_neighbours_ang": [2.61, 2.61, 2.61, 2.73, 2.73, 2.74], "each_atom's_nearest_in_the_slab_ang": ["Cu 2.46, Cu 2.50, Cu 2.50", "Cu 2.46, Cu 2.50, Cu 2.50", "Cu 4.31", "Cu 2.46, Cu 2.50, Cu 2.51"], "heights_over_the_clean_slab's_highest_atom_but_H_ang": [1.97, 1.97, 4.04, 1.97], "largest_move_of_a_slab_atom_but_H_ang": 0.09, "bader_charge_e": -0.5, "atoms'_Hirshfeld_moments_muB": [0.0, 0.0, 0.0, 0.0], "moment_of_the_cell_muB": 0.0, "work_function_eV": 4.5, "binding_within_the_cluster_lifted_off_and_frozen_eV": 7.38, "binding_of_that_frozen_cluster_to_the_slab_eV": 6.8, "distance_to_its_periodic_image_ang": 7.3, "atoms_from_its_middle_ang": ["Pd -1.36 -0.79 -0.52", "Pd -0.01 1.58 -0.52", "Pd 0.00 0.00 1.55", "Pd 1.37 -0.79 -0.52"], "nearest_slab_atoms_ang": ["Cu 2.57 -1.49 -2.54", "Cu 0.00 2.97 -2.54", "Cu -2.58 -1.49 -2.54", "Cu 1.30 0.75 -2.49", "Cu 0.00 -1.50 -2.49", "Cu -1.30 0.75 -2.49"]}}, "lone_adatom": {"binding_against_the_free_atom_eV": {"r²SCAN+rVV10": 3.55, "RPBE": 2.52, "PBEsol": 3.47}, "in_r²SCAN+rVV10": {"each_atom's_nearest_in_the_slab_ang": ["Cu 2.43, Cu 2.43, Cu 2.43"], "heights_over_the_clean_slab's_highest_atom_but_H_ang": [1.89], "largest_move_of_a_slab_atom_but_H_ang": 0.07, "bader_charge_e": -0.2, "atoms'_Hirshfeld_moments_muB": [0.0], "moment_of_the_cell_muB": 0.0, "work_function_eV": 4.66}}, "free_atom's_unpaired_electrons": {"r²SCAN+rVV10": 0.0, "RPBE": 0.0, "PBEsol": 0.0}, "bulk_metal_cohesive_energy_eV": {"r²SCAN+rVV10": 4.44, "RPBE": 3.09, "PBEsol": 4.44}, "clean_slab_in_r²SCAN+rVV10": {"work_function_eV": 4.93}, "other_runs": "Those of the lone adatom, the clean slab and the other references are in this pair's record of two atoms, and each smaller cluster's in its own.", "notes_on_the_results": {"doubts": ["With 4 Pd a learned potential gave a lower structure that came too near its periodic image, such as an endless chain, so a larger cell may hold a lower and longer shape."]}, "run_times": ["search for a cluster's structures on the learned potential PET-MAD-S v1.6.0 (68 atoms): 234 s on 8 vCPUs (Intel Xeon).", "search for a cluster's structures on the learned potential PET-OMat-S v1.0.0 (68 atoms): 363 s on 8 vCPUs (AMD EPYC).", "r²SCAN+rVV10 points of a first look at a cluster (first steps chosen on PET-MAD-S v1.6.0, corrected to them), in the DFT code, 8 runs (68 atoms): 131 to 232 s each on 8 vCPUs (AMD EPYC 9755, Intel Xeon).", "r²SCAN+rVV10 points of a first look at a cluster (first steps chosen on PET-OMat-S v1.0.0, corrected to them), in the DFT code, 7 runs (68 atoms): 93 to 220 s each on 8 vCPUs (AMD EPYC 9755, Intel Xeon).", "r²SCAN+rVV10 points that relax a cluster (first steps chosen on PET-OMat-S v1.0.0, corrected to them), in the DFT code, 2 runs (68 atoms): 63 to 168 s each on 8 vCPUs (AMD EPYC, Intel Xeon).", "r²SCAN+rVV10 points that relax a cluster, with the search for lower states (first steps chosen on PET-MAD-S v1.6.0, corrected to them), in the DFT code, 3 runs (68 atoms): 462 to 1,844 s each on 16 vCPUs (AMD EPYC, Intel Xeon, Intel Xeon Platinum 8488C).", "r²SCAN+rVV10 points that relax a cluster, with the search for lower states (first steps chosen on PET-OMat-S v1.0.0, corrected to them), in the DFT code (68 atoms): 569 s on 16 vCPUs (Intel Xeon).", "RPBE points that relax a cluster, with the search for lower states (first steps chosen on PET-MAD-S v1.6.0, corrected to them), in the DFT code, 2 runs (68 atoms): 346 to 481 s each on 16 vCPUs (AMD EPYC, AMD EPYC 9755).", "PBEsol points that relax a cluster, with the search for lower states (first steps chosen on PET-MAD-S v1.6.0, corrected to them), in the DFT code, 2 runs (68 atoms): 184 to 412 s each on 16 vCPUs (AMD EPYC).", "r²SCAN+rVV10 single points of a cluster lifted off its slab, with the search for lower states, in the DFT code, 2 runs (4 atoms): 87 to 291 s each on 8 vCPUs (AMD EPYC 9755, Intel Xeon)."]}